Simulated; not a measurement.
{"film": "amorphous In–Ga–Zn oxide (In:Ga:Zn = 1:2:1)", "defect": "one added O", "series": "Added O atoms in amorphous In–Ga–Zn oxide (In:Ga:Zn = 1:2:1), from site to site", "method": "Plane-wave PAW DFT in our DFT code, at the one k-point (¼, ¼, ¼) and at the film's own fixed lattice. r²SCAN found the structures, with the middle of a smooth cutoff at 330 eV in the searches and then at 540 eV. HSE06, DD-PBE0 and HISS are single points at those structures, at 510 eV. DD-PBE0 has 1/ε∞ = 0.287 of exact exchange, by the film's calculated ε∞, and HISS is a double range-separated hybrid. An even number of electrons was relaxed without spin, and then tested for a lower magnetic state in r²SCAN, but in the hybrids only at a peroxide's saddles with a narrow gap. \"HSE06, relaxed\" is no single point, but has each structure converged again in HSE06. At each charge DFT relaxed starting structures about the site. Where a first round of those gave a form of the wanted sort, with an even number of electrons, a learned potential proposed more. The lowest form of that sort was taken, which needn't be the lowest in the cell. Where hops were searched, it then settled, step by step, into any lower minimum that it reaches with its charge kept, either over less than 0.2 eV or, if that minimum is no hop away, by a way no higher than its lowest hop. The film wasn't annealed about it. At −2 the added O is an oxide ion like the rest, and is taken to be the one that is left over when all O are matched to the perfect film's sites by the least movement. At 0 two O are bonded, as a peroxide. The first starts lay within about 3.5 Å of the chosen O, and were followed wherever they relaxed to. The charge −1, which has one hole within 4.2 Å of the added O, was searched from their forms. A single hole counts as trapped if two atoms have at least 0.45 of its spin in r²SCAN, by Hirshfeld's moments. r²SCAN tends to spread a hole, and to distort the film too little about it. It may find none where a hybrid would, and the hybrids' single points may bind one too weakly. That, or a missed form, would make the correlation energy U too low. So a hole was also relaxed in HSE06 directly, with the metals pushed back from one O near the defect, and the spin set there. It began from r²SCAN's lowest minimum, or from the form with no hole, and r²SCAN's starts may include its result. In \"HSE06, relaxed\", levels and comparisons between sites take the lower of the two forms, unless that hole went over 4.2 Å away. Where it's over 0.1 eV the lower, those comparisons leave out the other methods' values that involve this charge, as a film's means always do. They leave out those values in every method where HSE06's hole didn't stay at the defect, and r²SCAN's lies over 0.2 eV above one that spread or went elsewhere. A hop moves the defect by over 1.5 Å, or changes which anions are bonded to each other. It keeps its charge all the way, and in r²SCAN has a barrier back of at least 0.15 eV. Ways on which the charge leaves for a band weren't aimed at, and don't count. An oxide ion often moves by pushing on the next, so any O within 3 Å of it may make that move. But where the spare's own place moves no more than 1.5 Å, it's called a rearrangement, and isn't ranked among the ion's hops. A peroxide's paths were searched without spin, so a lower one on which its two holes part would be missed. A hop's barrier is r²SCAN's highest saddle over the start, with no zero-point energy or correction for images. Where it has several, those within 0.1 eV of that one were tested too, and some lower ones, as where its prefactor is large. So was every saddle at which a peroxide's bond is over 1.6 Å long, or shared with a third O, as the hybrids raise those. Its rate adds the waiting time over any of them that lengthens the wait by a quarter or more in some method. An untested one may still be the slowest. A rate is along that one way, and counts no time in any minimum but the start. A hop's end may fall further. A single hop may be undone, so these aren't the activation energies of diffusion. Climbing-image nudged elastic bands (NEBs) ran towards the likeliest neighbouring minima. A saddle was sought at each hump, and any that converged was relaxed down both sides, until saddles, or NEBs with no hump, joined the two ends, or a few rounds had run. The lowest hops found are given, with each sort of end in turn. Rates are from harmonic transition-state theory with quantum modes and no thermal expansion, times Skodje and Truhlar's tunnelling factor for a parabolic barrier. A prefactor is one saddle's rate divided by exp(−barrier/kT), so it includes the zero-point energy, which the barrier leaves out. Every method's rate has r²SCAN's prefactor, in which any other mode within 15 cm⁻¹ of zero counts as 15. The modes are the whole cell's, at the lower cutoff. Structures and charges are r²SCAN's. A way that was still unjoined after a few rounds of NEBs was dropped, unless those put it under every joined hop, in which case more were run. In, Ga and Zn count as bonded to O, F or N within 2.65, 2.35 and 2.5 Å, and to Cl within 0.35 more. Two anions are bonded within 2.1 Å, or 2.3 with Cl. A metal's count of O leaves out an added O₂. Its bond to O is broken or made if it passes that length by 0.15 Å on both sides.", "film's_making": "The film is modelled by 8 cubic, periodic and stoichiometric cells of 171 atoms, with no surface and no hydrogen of their own. A learned potential cooled each from a melt, at 10 K/ps from 1,900 to 700 K, at no pressure. r²SCAN relaxed the cells to zero pressure, though a cube keeps a shear stress of about 1 GPa, and aged them: it put a vacancy (neutral, and +2) or a proton at each O, or a hydride beside each metal atom, relaxed, undid that and relaxed again, and kept any form that was over 0.04 eV lower with no O–O or metal–metal bond. A wider search can still find lower ones. A sputtered or ALD film isn't made so, and its structure may differ.", "known_errors": "At 14 sites of seven such defects in two compositions, r²SCAN's search was repeated with about twice the starts and paths. Two, of F and Cl in an O's place, found lower starts and hadn't ended. Of the others' 14 lowest barriers, eight stayed within 0.05 eV, and six fell, by 3 to 23%, so a lower hop is often missed. Converged again in cells four times as large, in r²SCAN at the lower cutoff, 13 barriers moved by 0.06 eV (root mean square; 4% of their mean), and one of them by about 20%. Another, which moves 26 atoms, didn't converge there. At the same structures, 94 r²SCAN barriers, none of them O₂'s, differed in VASP by 0.05 eV (root mean square; 4% of their mean), and the oxide ion's by 9%. Against the RPA at the same structures, 131 barriers of F, Cl, N₂ and the oxide ion differed by 8% in r²SCAN, 4% in HSE06, 5% in DD-PBE0 and 14% in HISS (root mean squares, over their mean of 1.3 eV). But 31 of a peroxide were on average 5% under the RPA's in r²SCAN, and 28% over it in HSE06, 33% in DD-PBE0 and 55% in HISS. These defects' prefactors weren't tested, and nor was the harmonic approximation.", "lab_check": "We know of no measured barrier or rate that is surely this defect's, so these values are unchecked.", "cell": {"atoms": "In18 Ga36 Zn18 O99", "side_Å": 12.81, "film's_density_g/cm³": 5.66}, "site": "cell 7, site 97, an O that was chosen at random, apart from its cell's others", "charges": [{"charge": "−2", "start": {"it_is": "an oxide ion", "its_anions": [{"atom": "O", "its_metals_(and_how_many_O_each_has)": "Ga at 1.86 Å (4 O), Ga at 1.92 Å (5 O), Zn at 2.00 Å (4 O), Zn at 2.37 Å (5 O)", "Bader_charge_e": -1.34}]}, "other_charges'_lowest_forms,_with_electrons_at_the_conduction_edge": {"0": {"away_Å": 8.1, "over_this_start,_with_that_move_but_no_barrier_eV": {"r²SCAN": 1.41, "HSE06": 1.59, "DD-PBE0": 2.46, "HISS": 2.27, "HSE06, relaxed": 1.63}}, "−1": {"away_Å": 0.4, "over_this_start,_with_that_move_but_no_barrier_eV": {"r²SCAN": 1.09, "HSE06": 1.47, "DD-PBE0": 1.94, "HISS": 1.97, "HSE06, relaxed": 1.47}}}, "search": "43 relaxations at neighbouring places, 25 NEBs and 22 saddles, some of which may be the same", "hops": [{"hop": "the spare oxide ion moves on", "the_spare's_place_moves,_whichever_O_takes_it,_by_Å": 4.85, "saddles_on_the_way": 3, "film's_change": {"furthest_move": "O by 1.80 Å", "move_over_0.5_Å": "10 O, 3 Ga, 3 Zn and 1 In", "bonds_broken": "2 In–O, 7 Ga–O and 3 Zn–O", "bonds_made": "1 In–O, 8 Ga–O and 2 Zn–O"}, "saddle": {"its_unstable_mode_moves_most": "O", "moving_O's_metals": "Ga at 1.89 Å (5 O), Zn at 2.20 Å (5 O), In at 2.21 Å (6 O)", "atoms_within_3.5_Å_of_the_moving_O_xyz": "O 0.00 0.00 0.00; Ga -1.13 -0.88 1.23; Zn 1.32 1.74 0.27; In 1.19 -0.65 -1.75; Ga -1.14 1.51 -1.58; O -0.36 2.64 -0.22; O -0.69 -0.02 -2.59; Zn -0.95 2.04 1.56; O -2.73 -0.40 0.33; O -0.04 -2.51 1.21; O -0.94 0.35 2.63; O 2.13 0.61 1.76; O 2.06 1.28 -1.59; In 2.01 -1.56 1.64; O 2.82 -1.06 -0.34; O 0.55 -2.66 -2.05", "imaginary_wavenumber_cm⁻¹": 96}, "end": {"it_is": "an oxide ion", "its_anions": [{"atom": "O", "its_metals_(and_how_many_O_each_has)": "Ga at 1.84 Å (5 O), Ga at 1.87 Å (5 O), In at 2.17 Å (6 O)", "Bader_charge_e": -1.32}]}, "end_over_the_start_eV": {"r²SCAN": 0.65, "HSE06": 0.53, "DD-PBE0": 0.53, "HISS": 0.54, "HSE06, relaxed": 0.52}, "barrier_eV": {"r²SCAN": 0.9, "HSE06": 0.95, "DD-PBE0": 1.01, "HISS": 1.2, "HSE06, relaxed": 0.95}, "barrier's_range_across_methods": {"eV": 0.3, "percent_of_their_mean": 30}, "zero-point_change_eV": -0.06, "rates": {"100 °C": {"prefactor_THz": 20.0, "log10_of_the_rate_per_second": {"r²SCAN": 1.2, "HSE06": 0.5, "DD-PBE0": -0.3, "HISS": -2.9, "HSE06, relaxed": 0.5}, "range_in_decades": 4.1}, "250 °C": {"prefactor_THz": 14.0, "log10_of_the_rate_per_second": {"r²SCAN": 4.5, "HSE06": 4.0, "DD-PBE0": 3.4, "HISS": 1.6, "HSE06, relaxed": 4.0}, "range_in_decades": 2.9}, "400 °C": {"prefactor_THz": 12.0, "log10_of_the_rate_per_second": {"r²SCAN": 6.4, "HSE06": 6.0, "DD-PBE0": 5.5, "HISS": 4.1, "HSE06, relaxed": 6.0}, "range_in_decades": 2.3}}, "notes": ["Much of the cell rearranges on the way, so its barrier and prefactor may depend strongly on the cell's size."]}, {"hop": "the spare oxide ion moves on", "the_spare's_place_moves,_whichever_O_takes_it,_by_Å": 4.33, "saddles_on_the_way": 2, "film's_change": {"furthest_move": "O by 2.58 Å", "move_over_0.5_Å": "6 O, 5 Ga, 2 Zn and 3 In", "bonds_broken": "4 In–O, 6 Ga–O and 2 Zn–O", "bonds_made": "3 In–O, 5 Ga–O and 1 Zn–O"}, "saddle": {"its_unstable_mode_moves_most": "O", "moving_O's_metals": "Ga at 1.93 Å (5 O), Ga at 2.04 Å (5 O), In at 2.24 Å (7 O), In at 2.55 Å (6 O)", "atoms_within_3.5_Å_of_the_moving_O_xyz": "O 0.00 0.00 0.00; Ga 0.07 1.88 0.43; Ga 0.31 0.47 -1.96; In -1.42 -1.69 -0.37; Ga 1.92 -1.50 -0.12; O 0.51 -2.16 1.04; O 1.94 -0.33 -1.55; In 0.31 -0.59 2.46; O -0.39 2.11 -1.38; O -0.73 1.24 2.13; O -0.59 -1.17 -2.37; O 1.92 2.18 0.38; O -2.22 -1.18 1.50; Ga -2.59 0.67 1.66; O -2.92 -0.41 -1.37; O 2.94 -1.30 1.36", "imaginary_wavenumber_cm⁻¹": 82}, "end": {"it_is": "an oxide ion", "its_anions": [{"atom": "O", "its_metals_(and_how_many_O_each_has)": "Ga at 1.87 Å (5 O), Ga at 1.91 Å (5 O), In at 2.04 Å (6 O)", "Bader_charge_e": -1.3}]}, "end_over_the_start_eV": {"r²SCAN": 0.59, "HSE06": 0.43, "DD-PBE0": 0.39, "HISS": 0.27, "HSE06, relaxed": 0.42}, "barrier_eV": {"r²SCAN": 0.98, "HSE06": 0.83, "DD-PBE0": 0.79, "HISS": 0.65, "HSE06, relaxed": 0.83}, "barrier's_range_across_methods": {"eV": 0.32, "percent_of_their_mean": 40}, "zero-point_change_eV": 0.07, "rates": {"100 °C": {"prefactor_THz": 0.5, "log10_of_the_rate_per_second": {"r²SCAN": -1.5, "HSE06": 0.5, "DD-PBE0": 1.1, "HISS": 2.9, "HSE06, relaxed": 0.5}, "range_in_decades": 4.3}, "250 °C": {"prefactor_THz": 0.71, "log10_of_the_rate_per_second": {"r²SCAN": 2.5, "HSE06": 3.9, "DD-PBE0": 4.3, "HISS": 5.6, "HSE06, relaxed": 3.9}, "range_in_decades": 3.1}, "400 °C": {"prefactor_THz": 0.83, "log10_of_the_rate_per_second": {"r²SCAN": 4.6, "HSE06": 5.7, "DD-PBE0": 6.0, "HISS": 7.0, "HSE06, relaxed": 5.7}, "range_in_decades": 2.4}}, "notes": ["Much of the cell rearranges on the way, so its barrier and prefactor may depend strongly on the cell's size."]}], "barriers_of_the_other_hops_that_were_found,_in_r²SCAN_at_the_lower_cutoff_eV": [0.97, 1.07, 1.2, 1.41, 2.0]}, {"charge": "0", "start": {"it_is": "a peroxide ion", "bonds": ["O–O at 1.464 Å"], "its_anions": [{"atom": "O", "its_metals_(and_how_many_O_each_has)": "In at 2.11 Å (5 O), In at 2.21 Å (6 O)", "Bader_charge_e": -0.69}, {"atom": "O", "its_metals_(and_how_many_O_each_has)": "Zn at 2.03 Å (4 O), Zn at 2.21 Å (5 O), In at 2.25 Å (6 O)", "Bader_charge_e": -0.7}]}, "other_charges'_lowest_forms,_with_electrons_at_the_conduction_edge": {"−1": {"away_Å": 8.3, "over_this_start,_with_that_move_but_no_barrier_eV": {"r²SCAN": -0.33, "HSE06": -0.12, "DD-PBE0": -0.52, "HISS": -0.29, "HSE06, relaxed": -0.15}}, "−2": {"away_Å": 8.1, "over_this_start,_with_that_move_but_no_barrier_eV": {"r²SCAN": -1.41, "HSE06": -1.59, "DD-PBE0": -2.46, "HISS": -2.27, "HSE06, relaxed": -1.63}}}, "search": "39 relaxations at neighbouring places, 34 NEBs and 42 saddles, some of which may be the same", "hops": [{"hop": "the O–O bond passes to another pair of O", "saddles_on_the_way": 1, "film's_change": {"furthest_move": "O by 1.53 Å", "move_over_0.5_Å": "1 O", "bonds_broken": "1 In–O", "bonds_made": "2 In–O and 1 Ga–O"}, "saddle": {"its_unstable_mode_moves_most": "O", "bonds": ["O–O at 1.847 Å", "O–O at 2.051 Å"], "its_anions": [{"atom": "O", "its_metals_(and_how_many_O_each_has)": "Ga at 1.93 Å (4 O), Zn at 2.12 Å (4 O), In at 2.17 Å (7 O)", "Bader_charge_e": -1.01}, {"atom": "O", "its_metals_(and_how_many_O_each_has)": "In at 2.10 Å (5 O), In at 2.21 Å (5 O), In at 2.47 Å (7 O)", "Bader_charge_e": -0.67}, {"atom": "O", "its_metals_(and_how_many_O_each_has)": "Zn at 1.97 Å (4 O), Zn at 2.08 Å (4 O), In at 2.21 Å (7 O)", "Bader_charge_e": -1.09}], "moving_O's_metals": "In at 2.10 Å (5 O), In at 2.21 Å (5 O), In at 2.47 Å (7 O)", "atoms_within_3.5_Å_of_the_moving_O_xyz": "O 0.00 0.00 0.00; O 0.33 -0.65 1.70; O -0.20 0.92 -1.82; In 0.60 -1.57 -1.26; In -2.05 0.31 0.77; In 0.97 1.42 1.77; O 2.34 1.28 0.17; O -1.04 2.00 1.48; O -2.23 -1.66 0.11; Zn 1.66 1.82 -1.57; Ga 1.33 -2.29 1.75; O 1.01 -3.04 0.15; O 2.75 -1.25 -1.35; Zn -1.85 1.97 -2.00", "imaginary_wavenumber_cm⁻¹": 312}, "end": {"it_is": "a peroxide ion", "bonds": ["O–O at 1.493 Å"], "its_anions": [{"atom": "O", "its_metals_(and_how_many_O_each_has)": "Ga at 1.96 Å (4 O), Zn at 2.12 Å (4 O), In at 2.27 Å (7 O)", "Bader_charge_e": -0.77}, {"atom": "O", "its_metals_(and_how_many_O_each_has)": "In at 2.17 Å (6 O), In at 2.23 Å (5 O), In at 2.32 Å (7 O)", "Bader_charge_e": -0.68}]}, "end_over_the_start_eV": {"r²SCAN": 0.77, "HSE06": 0.89, "DD-PBE0": 0.93, "HISS": 1.05, "HSE06, relaxed": 0.9}, "barrier_eV": {"r²SCAN": 1.22, "HSE06": 1.69, "DD-PBE0": 1.8, "HISS": 2.1, "HSE06, relaxed": 1.7}, "barrier's_range_across_methods": {"eV": 0.89, "percent_of_their_mean": 52}, "zero-point_change_eV": -0.05, "rates": {"100 °C": {"prefactor_THz": 17.0, "log10_of_the_rate_per_second": {"r²SCAN": -3.2, "HSE06": -9.6, "DD-PBE0": -11.1, "HISS": -15.2, "HSE06, relaxed": -9.7}, "range_in_decades": 12.0}, "250 °C": {"prefactor_THz": 14.0, "log10_of_the_rate_per_second": {"r²SCAN": 1.4, "HSE06": -3.2, "DD-PBE0": -4.2, "HISS": -7.1, "HSE06, relaxed": -3.3}, "range_in_decades": 8.6}, "400 °C": {"prefactor_THz": 12.0, "log10_of_the_rate_per_second": {"r²SCAN": 4.0, "HSE06": 0.4, "DD-PBE0": -0.4, "HISS": -2.7, "HSE06, relaxed": 0.4}, "range_in_decades": 6.6}}}], "barriers_of_the_other_hops_that_were_found,_in_r²SCAN_at_the_lower_cutoff_eV": [1.22, 1.32, 1.52, 1.55, 1.77, 1.92, 1.92, 2.2], "notes": ["While its hops were searched, it settled 0.06 eV under the first search's lowest form, in r²SCAN, and they start from there.", "In r²SCAN, HSE06, DD-PBE0, HISS and relaxed HSE06, another charge's lowest form lies under the top of every hop that was found, so it may sooner change its charge in a film that has free electrons. Doing so in place may take more."]}], "note_on_the_runs": "A run of rough relaxations has up to four, with the time of all and the steps of the longest.", "run_times": ["rough r²SCAN relaxations of a search, in our DFT code, 29 runs (172 atoms): 401 to 2,087 s each on 4 vCPUs (AMD EPYC, AMD EPYC 9755, Intel Xeon).", "rough r²SCAN bands, with their saddles and descents, in our DFT code, 59 runs (172 atoms): 166 to 5,032 s each on 4 vCPUs (AMD EPYC, AMD EPYC 9755, Intel Xeon).", "r²SCAN saddle search and single point, in our DFT code, 3 runs (172 atoms): 271 to 629 s each on 8 vCPUs (Intel Xeon).", "single points in HSE06, DD-PBE0, HISS, with the search for lower states, in our DFT code, 6 runs (172 atoms): 38 to 45 s each on one H100.", "HSE06 saddle search and single point, in our DFT code, 3 runs (172 atoms): 25 to 29 s each on one H100.", "r²SCAN relaxation and single point, in our DFT code, 3 runs (172 atoms): 195 to 364 s each on 8 vCPUs (AMD EPYC, AMD EPYC 9755, Intel Xeon).", "HSE06 relaxation and single point, in our DFT code, 3 runs (172 atoms): 22 to 27 s each on one H100.", "the whole cell's rough r²SCAN force constants, by finite differences, in our DFT code, 5 runs (172 atoms): 169 to 223 s each on one H100."]}